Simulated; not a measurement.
{"series": "Selective deposition: Ru(tmm)(CO)₃ [tricarbonyl(trimethylenemethane)ruthenium] on a layer of Et₂S [diethyl sulfide] on each surface", "what_changes": "the surface", "about": "These values are gathered from the members' own records, and the series may have further members that aren't given here. A pair of members is compared in the methods that have both. The methods disagree on it if two put it in opposite orders, each by more than any stated margin, and it's otherwise too close to tell if one is within that margin. Signs are counted likewise. A percentage is null where the mean size is within the margin. Agreement between methods doesn't show that they're right.", "quantities": [{"quantity": "the whole precursor's adsorption energy on the full layer, in eV", "methods_and_checks": ["Plane-wave PAW DFT on slabs in the DFT code. Learned potentials proposed the structures, r²SCAN+rVV10 converged them, and any other method is a single point on those. Energies have no zero-point terms. Each member has the fastest of its searched reactions, by transition-state theory at 250 °C and 10 Pa, so the sort can change along the series. A product can fall back until its by-product leaves, or until a further step uses it up, which is assumed to take a second. An H atom that splits off an arriving molecule on a metal is assumed not to return. The layer is one packing in a small periodic cell, on an ideal slab, and a missing molecule repeats in every cell. A real layer has a range of gaps, and boundaries and dirt, and can spread aside to make room. A co-reactant can also change it, as by hydrolysing a silane's remaining ligands. So these numbers don't say whether a real film grows. No barrier in a layer has been checked against a measurement. Forty cases on layers were searched again, from another seed and with twice the effort. In r²SCAN+rVV10, 76 bound states moved by 0.06 eV on average (5% of the binding), and three were lower by 0.2 to 0.9 eV. 126 reactions' tops moved by 0.15 eV (13% of their mean distance from the gas's level): 12 were lower by 0.2 to 1.3 eV, and 14 higher by 0.2 to 1.0. So the fastest rate at 250 °C moved over a hundredfold on 17 of 75 faces. Both searches share their potentials and their rules for sites, and can miss the same path. These are calculated steps on ideal slabs, and no forecast of whether or where a film grows, even where the methods agree. A rule that we built on such steps called 22 of 50 published cases of selective deposition rightly (44%), where always saying “no selectivity” gets 25."], "members": [{"member": "bare Cu(111)", "r²SCAN+rVV10": -0.4, "rev-vdW-DF2": -0.32, "optB88-vdW": -0.5}, {"member": "bare Ru(0001)", "r²SCAN+rVV10": -0.68, "rev-vdW-DF2": -0.59, "optB88-vdW": -0.83}]}, {"quantity": "the energy of the fastest reaction's top on the full layer, from the reactants, in eV", "methods_and_checks": ["Plane-wave PAW DFT on slabs in the DFT code. Learned potentials proposed the structures, r²SCAN+rVV10 converged them, and any other method is a single point on those. Energies have no zero-point terms. Each member has the fastest of its searched reactions, by transition-state theory at 250 °C and 10 Pa, so the sort can change along the series. A product can fall back until its by-product leaves, or until a further step uses it up, which is assumed to take a second. An H atom that splits off an arriving molecule on a metal is assumed not to return. The layer is one packing in a small periodic cell, on an ideal slab, and a missing molecule repeats in every cell. A real layer has a range of gaps, and boundaries and dirt, and can spread aside to make room. A co-reactant can also change it, as by hydrolysing a silane's remaining ligands. So these numbers don't say whether a real film grows. No barrier in a layer has been checked against a measurement. Forty cases on layers were searched again, from another seed and with twice the effort. In r²SCAN+rVV10, 76 bound states moved by 0.06 eV on average (5% of the binding), and three were lower by 0.2 to 0.9 eV. 126 reactions' tops moved by 0.15 eV (13% of their mean distance from the gas's level): 12 were lower by 0.2 to 1.3 eV, and 14 higher by 0.2 to 1.0. So the fastest rate at 250 °C moved over a hundredfold on 17 of 75 faces. Both searches share their potentials and their rules for sites, and can miss the same path. These are calculated steps on ideal slabs, and no forecast of whether or where a film grows, even where the methods agree. A rule that we built on such steps called 22 of 50 published cases of selective deposition rightly (44%), where always saying “no selectivity” gets 25."], "members": [{"member": "bare Cu(111)", "note": "[C₄H₉S]* + Ru(tmm)(CO)₃ → [C₄H₉S]Ru(tmm)(CO)₂* + CO, where the inhibitor's group is in square brackets.", "r²SCAN+rVV10": 1.23, "rev-vdW-DF2": 1.36, "optB88-vdW": 1.08}, {"member": "bare Ru(0001)", "note": "Ru(tmm)(CO)₃ → C₇H₅O₃Ru* + H*, by C–H scission. Its top is a constrained structure, and no saddle. Somewhere on its path inhibitors have moved across the face, with no barrier calculated for that.", "r²SCAN+rVV10": 0.4, "rev-vdW-DF2": 0.69, "optB88-vdW": 0.32}]}, {"quantity": "the whole precursor's adsorption energy on the layer with one molecule missing, in eV", "methods_and_checks": ["Plane-wave PAW DFT on slabs in the DFT code. Learned potentials proposed the structures, r²SCAN+rVV10 converged them, and any other method is a single point on those. Energies have no zero-point terms. Each member has the fastest of its searched reactions, by transition-state theory at 250 °C and 10 Pa, so the sort can change along the series. A product can fall back until its by-product leaves, or until a further step uses it up, which is assumed to take a second. An H atom that splits off an arriving molecule on a metal is assumed not to return. The layer is one packing in a small periodic cell, on an ideal slab, and a missing molecule repeats in every cell. A real layer has a range of gaps, and boundaries and dirt, and can spread aside to make room. A co-reactant can also change it, as by hydrolysing a silane's remaining ligands. So these numbers don't say whether a real film grows. No barrier in a layer has been checked against a measurement. Forty cases on layers were searched again, from another seed and with twice the effort. In r²SCAN+rVV10, 76 bound states moved by 0.06 eV on average (5% of the binding), and three were lower by 0.2 to 0.9 eV. 126 reactions' tops moved by 0.15 eV (13% of their mean distance from the gas's level): 12 were lower by 0.2 to 1.3 eV, and 14 higher by 0.2 to 1.0. So the fastest rate at 250 °C moved over a hundredfold on 17 of 75 faces. Both searches share their potentials and their rules for sites, and can miss the same path. These are calculated steps on ideal slabs, and no forecast of whether or where a film grows, even where the methods agree. A rule that we built on such steps called 22 of 50 published cases of selective deposition rightly (44%), where always saying “no selectivity” gets 25."], "members": [{"member": "bare Cu(111)", "r²SCAN+rVV10": -0.88, "rev-vdW-DF2": -0.22, "optB88-vdW": -0.27}, {"member": "bare Ru(0001)", "r²SCAN+rVV10": -3.7, "rev-vdW-DF2": -3.17, "optB88-vdW": -3.3}]}, {"quantity": "the energy of the fastest reaction's top on the layer with one molecule missing, from the reactants, in eV", "methods_and_checks": ["Plane-wave PAW DFT on slabs in the DFT code. Learned potentials proposed the structures, r²SCAN+rVV10 converged them, and any other method is a single point on those. Energies have no zero-point terms. Each member has the fastest of its searched reactions, by transition-state theory at 250 °C and 10 Pa, so the sort can change along the series. A product can fall back until its by-product leaves, or until a further step uses it up, which is assumed to take a second. An H atom that splits off an arriving molecule on a metal is assumed not to return. The layer is one packing in a small periodic cell, on an ideal slab, and a missing molecule repeats in every cell. A real layer has a range of gaps, and boundaries and dirt, and can spread aside to make room. A co-reactant can also change it, as by hydrolysing a silane's remaining ligands. So these numbers don't say whether a real film grows. No barrier in a layer has been checked against a measurement. Forty cases on layers were searched again, from another seed and with twice the effort. In r²SCAN+rVV10, 76 bound states moved by 0.06 eV on average (5% of the binding), and three were lower by 0.2 to 0.9 eV. 126 reactions' tops moved by 0.15 eV (13% of their mean distance from the gas's level): 12 were lower by 0.2 to 1.3 eV, and 14 higher by 0.2 to 1.0. So the fastest rate at 250 °C moved over a hundredfold on 17 of 75 faces. Both searches share their potentials and their rules for sites, and can miss the same path. These are calculated steps on ideal slabs, and no forecast of whether or where a film grows, even where the methods agree. A rule that we built on such steps called 22 of 50 published cases of selective deposition rightly (44%), where always saying “no selectivity” gets 25."], "members": [{"member": "bare Cu(111)", "note": "Ru(tmm)(CO)₃ → Ru(tmm)(CO)₂* + CO*. Somewhere on its path inhibitors have moved across the face, with no barrier calculated for that.", "r²SCAN+rVV10": -0.56, "rev-vdW-DF2": 0.18, "optB88-vdW": 0.16}]}]}